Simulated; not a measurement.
{"subject": "Diffusion of Zr along the (11-22)[1-100] symmetric tilt boundary of Ru (hcp)", "series": ["Solutes and the host's own atoms diffusing along the (11-22)[1-100] symmetric tilt boundary of Ru (hcp), in which the moving element changes", "Diffusion of Zr along grain boundaries of Ru (hcp), in which the boundary changes", "Diffusion of Zr along the (11-22)[1-100] symmetric tilt boundary of metals, in which the host changes"], "method": "Plane-wave PAW r²SCAN, at a cutoff of 450 eV, with no spin–orbit coupling, zero-point energy, tunnelling or entropy. The periodic cell has 176 sites and one defect, 10.1 Å from its images. Its size is fixed, as are the atoms at its second boundary, 12.7 Å away. The perfect crystal's cell has 96 sites, and meshes that are about as dense. A learned potential proposed the defect's forms and the hops between them, some of several atoms at once, within about 4.5 Å of the boundary. An optimiser of ours then relaxed on r²SCAN's forces the forms that might be lowest, and the forms and saddles of the lowest routes, aiming at 0.03 eV/Å, on 4 k-points and with a Gaussian smearing of 0.25 eV. Those runs had no spin. It passed by those of the host's hops that the potential, corrected by the case's DFT results, put about 0.3 eV or more under their route's top. Hops in which atoms pass from site to site in a ring round the cell were left out. Each relaxed hop was traced from end to end, in steps that move no atom by more than about 1 Å, so a short one may have no points but its ends and its top. No frequencies were calculated. Each energy is a single point on 25 k-points, with a search for lower electronic states, extrapolated from a smearing of 0.15 eV. There the program solves a few k-points and interpolates to the rest, and the search's trials take a coarser mesh. The other methods are such single points on r²SCAN's deciding structures, on 25 k-points, scaled to their own volume of Ru: PBEsol (360 eV, lengths × 0.9954) and RPBE (360 eV, lengths × 1.0116). Lengths, charges and moments are r²SCAN's. A route is a chain of hops that carries Zr on without end, at least partly along the named direction, and its migration barrier is its highest point over that defect's lowest form. A guest and its vacancy or extra atom travel together, within about half the cell's width, so routes on which they part are left out. Each activation energy counts from the lowest state in its own cell, so where the boundary binds the mover it can have a higher one than the crystal and still carry more. An activation energy adds the cost of forming that defect from the lowest state of Zr in the same cell, with the host's atoms taken from or given to the perfect crystal.", "known_errors": "In random cases without a gap, a second search, twice as hard and on another potential, changed the easiest direction's value by 0.03 eV on average (2% of the mean value), and by over 0.1 eV in 4 of 32, and the other direction's by 0.02 eV on average (1% of the mean value), and by over 0.1 eV in 3 of 32. In tests, mostly of metals' grain boundaries, a new search in a cell of about twice the area changed the easiest direction's value by 0.15 eV on average (8% of the mean value), and by over 0.1 eV in 7 of 12, and the other direction's by 0.13 eV on average (6% of the mean value), and by over 0.1 eV in 3 of 11. One ordered boundary or interface at 0 K isn't a real one, which is more disordered and has many routes.", "lab_check": "This sort missed its lab check, of activation energies in metals. Differences between guests in one metal were off by 0.41 eV, or 148% of their measured size. Differences between metals' self-diffusion were off by 0.50 eV, or 54% of their measured size. Most guests' measurements are of the triple product, which includes segregation, and were compared with the route's top over the guest in the perfect crystal. The median of three of our higher-energy boundaries stood for a polycrystal. Each was taken in its easiest direction, though a real polycrystal needs the harder ones too.", "clean_boundary": {"method": "r²SCAN", "crystal": "hcp", "disorientation_deg": 64.8, "energy_J_m2": 0.768, "excess_volume_A": 0.13, "work_of_separation_J_m2": 6.07, "roomiest_hole_radius_A": 2.03, "roomiest_hole_radius_in_the_bulk_A": 1.89, "repeat_in_coincidence_cells": 1, "found_by": "A search of 2,347 trials on interatomic potentials, ranked by the learned PET-MAD, varied the grains' slide, the boundary's number of atoms and its repeat, at the crystal's composition. r²SCAN relaxed the lowest candidates, and this is the lowest of those that ended soundly, or the simplest that ties with it."}, "in_the_perfect_crystal": [{"defect": "Zr on a site", "searched": {"PET-MAD": {"starts": 5, "forms": 1}, "r²SCAN": {"forms": 1}}, "forms": [{"form": "A", "Zr": {"neighbours_A": {"Ru": [2.71, 2.71, 2.71, 2.71, 2.71, 2.71, 2.76, 2.76, 2.76, 2.77, 2.77, 2.77]}, "next_atom_beyond_those_A": 3.77, "Voronoi_volume_A3": 14.5, "from_the_nearest_Ru_site_A": 0.0, "Bader_charge_e": 1.58}, "over_the_lowest_form_eV": {"r²SCAN": 0.0}}], "lowest_form_over_the_lowest_state_of_Zr_here_eV": {"r²SCAN": 0.0, "PBEsol": 0.0, "RPBE": 0.0}}, {"defect": "Zr in place of Ru, with one Ru vacancy", "searched": {"PET-MAD": {"starts": 40, "forms": 10, "paths": 38}, "r²SCAN": {"forms": 4, "paths": 3}}, "forms": [{"form": "A", "Zr": {"neighbours_A": {"Ru": [2.63, 2.63, 2.66, 2.66, 2.77, 2.77, 2.81, 2.89, 2.89, 2.89, 2.89]}, "next_atom_beyond_those_A": 3.56, "Voronoi_volume_A3": 16.4, "from_the_nearest_Ru_site_A": 0.29, "Bader_charge_e": 1.59}, "emptiest_Ru_site_before_it_was_emptied": {"neighbours_A": {"Ru": [2.64, 2.64, 2.64, 2.64, 2.64, 2.64, 2.7, 2.7, 2.7, 2.7, 2.7, 2.7]}, "next_atom_beyond_those_A": 3.78, "Voronoi_volume_A3": 13.5}, "nearest_atom_to_that_site_now_A": 2.35, "Zr_to_that_A": 2.35, "over_the_lowest_form_eV": {"r²SCAN": 0.0}}, {"form": "B", "Zr": {"neighbours_A": {"Ru": [2.65, 2.65, 2.68, 2.7, 2.72, 2.72, 2.81, 2.81, 2.86, 2.86, 2.99]}, "next_atom_beyond_those_A": 3.56, "Voronoi_volume_A3": 16.2, "from_the_nearest_Ru_site_A": 0.24, "Bader_charge_e": 1.58}, "emptiest_Ru_site_before_it_was_emptied": {"neighbours_A": {"Ru": [2.64, 2.64, 2.64, 2.64, 2.64, 2.64, 2.7, 2.7, 2.7, 2.7, 2.7, 2.7]}, "next_atom_beyond_those_A": 3.78, "Voronoi_volume_A3": 13.5}, "nearest_atom_to_that_site_now_A": 2.46, "Zr_to_that_A": 2.46, "over_the_lowest_form_eV": {"r²SCAN": 0.1}}, {"form": "C", "Zr": {"neighbours_A": {"Ru": [2.71, 2.71, 2.71, 2.71, 2.71, 2.72, 2.76, 2.76, 2.77, 2.77, 2.77, 2.77]}, "next_atom_beyond_those_A": 3.77, "Voronoi_volume_A3": 14.5, "from_the_nearest_Ru_site_A": 0.01, "Bader_charge_e": 1.57}, "emptiest_Ru_site_before_it_was_emptied": {"neighbours_A": {"Ru": [2.64, 2.64, 2.64, 2.64, 2.64, 2.64, 2.7, 2.7, 2.7, 2.7, 2.7, 2.7]}, "next_atom_beyond_those_A": 3.78, "Voronoi_volume_A3": 13.5}, "nearest_atom_to_that_site_now_A": 2.61, "Zr_to_that_A": 4.68, "over_the_lowest_form_eV": {"r²SCAN": 0.42}}], "lowest_form_over_the_lowest_state_of_Zr_here_eV": {"r²SCAN": 2.4, "PBEsol": 2.6, "RPBE": 2.27}, "main_hops": [{"hop": 1, "between_forms": ["B", "B"], "atoms_that_move_A": [["Zr", 2.22]], "Zr_at_the_top": {"neighbours_A": {"Ru": [2.48, 2.5, 2.51, 2.54, 2.94, 2.94, 2.94, 2.94]}, "next_atom_beyond_those_A": 3.5, "Voronoi_volume_A3": 17.7, "Bader_charge_e": 1.56}, "top_over_its_two_ends_eV": {"r²SCAN": [0.84, 0.84]}, "top_over_the_lowest_form_eV": {"r²SCAN": 0.94}}, {"hop": 2, "between_forms": ["B", "one that isn't listed"], "atoms_that_move_A": [["Ru", 2.63]], "Ru_at_the_top": {"neighbours_A": {"Ru": [2.4, 2.45, 2.45, 2.55, 2.8, 2.8, 2.89, 2.89]}, "next_atom_beyond_those_A": 3.32, "Voronoi_volume_A3": 16.8, "Bader_charge_e": 0.03}, "top_over_the_lowest_form_eV": {"r²SCAN": 2.29}}, {"hop": 3, "between_forms": ["B", "C"], "atoms_that_move_A": [["Ru", 2.6]], "Ru_at_the_top": {"neighbours_A": {"Ru": [2.39, 2.44, 2.44, 2.56, 2.81, 2.81, 2.82, 2.82]}, "next_atom_beyond_those_A": 3.44, "Voronoi_volume_A3": 16.7, "Bader_charge_e": 0.03}, "top_over_its_two_ends_eV": {"r²SCAN": [2.26, 1.94]}, "top_over_the_lowest_form_eV": {"r²SCAN": 2.35}}], "lowest_route_in_any_direction": {"hops_in_a_repeat": 6, "repeat_A": 2.7, "highest_hop": 3, "migration_barrier_eV": {"r²SCAN": 2.35, "PBEsol": 2.42, "RPBE": 2.16}}}, {"defect": "Zr as an interstitial, or on a site beside an interstitial Ru atom", "not_calculated": "The learned potential put this defect's forms, and any routes that it found, over 1 eV above another's."}], "at_the_boundary": [{"defect": "Zr on a site", "searched": {"PET-MAD": {"starts": 20, "forms": 4}, "r²SCAN": {"forms": 3}}, "forms": [{"form": "A", "Zr": {"height_A": 0.0, "neighbours_A": {"Ru": [2.69, 2.77, 2.77, 2.77, 2.77, 2.77, 2.77, 2.77, 2.77, 2.8, 2.82, 2.83]}, "next_atom_beyond_those_A": 3.71, "Voronoi_volume_A3": 15.3, "from_the_nearest_Ru_site_A": 0.09, "Bader_charge_e": 1.6}, "over_the_lowest_form_eV": {"r²SCAN": 0.0}}], "lowest_form_over_the_lowest_state_of_Zr_here_eV": {"r²SCAN": 0.0, "PBEsol": 0.0, "RPBE": 0.0}}, {"defect": "Zr in place of Ru, with one Ru vacancy", "searched": {"PET-MAD": {"starts": 164, "forms": 133, "paths": 389}, "r²SCAN": {"forms": 12, "paths": 10, "further_tops_looked_at": 1}}, "forms": [{"form": "A", "Zr": {"height_A": 0.01, "neighbours_A": {"Ru": [2.56, 2.58, 2.66, 2.9, 2.91, 2.94, 2.94]}, "next_atom_beyond_those_A": 3.29, "Voronoi_volume_A3": 18.7, "from_the_nearest_Ru_site_A": 1.25, "Bader_charge_e": 1.65}, "emptiest_Ru_site_before_it_was_emptied": {"height_A": 1.25, "neighbours_A": {"Ru": [2.5, 2.61, 2.63, 2.65, 2.65, 2.67, 2.67, 2.67, 2.68, 2.75, 2.76]}, "next_atom_beyond_those_A": 3.64, "Voronoi_volume_A3": 13.8}, "nearest_atom_to_that_site_now_A": 1.26, "Zr_to_that_A": 1.26, "over_the_lowest_form_eV": {"r²SCAN": 0.0}}, {"form": "B", "Zr": {"height_A": 1.07, "neighbours_A": {"Ru": [2.51, 2.6, 2.72, 2.77, 2.77, 2.82, 2.82, 2.84, 2.89, 2.92]}, "next_atom_beyond_those_A": 3.33, "Voronoi_volume_A3": 16.9, "from_the_nearest_Ru_site_A": 0.31, "Bader_charge_e": 1.57}, "emptiest_Ru_site_before_it_was_emptied": {"height_A": 0.0, "neighbours_A": {"Ru": [2.65, 2.65, 2.67, 2.67, 2.69, 2.69, 2.73, 2.73, 2.75, 2.75, 2.76, 2.76]}, "next_atom_beyond_those_A": 3.81, "Voronoi_volume_A3": 14.2}, "nearest_atom_to_that_site_now_A": 2.39, "Zr_to_that_A": 2.39, "over_the_lowest_form_eV": {"r²SCAN": 1.13}}, {"form": "C", "Zr": {"height_A": 1.18, "neighbours_A": {"Ru": [2.54, 2.71, 2.71, 2.72, 2.73, 2.74, 2.75, 2.76, 2.76, 2.79, 2.82]}, "next_atom_beyond_those_A": 3.56, "Voronoi_volume_A3": 15.0, "from_the_nearest_Ru_site_A": 0.08, "Bader_charge_e": 1.54}, "emptiest_Ru_site_before_it_was_emptied": {"height_A": 1.25, "neighbours_A": {"Ru": [2.5, 2.61, 2.63, 2.65, 2.65, 2.67, 2.67, 2.67, 2.68, 2.75, 2.76]}, "next_atom_beyond_those_A": 3.64, "Voronoi_volume_A3": 13.8}, "nearest_atom_to_that_site_now_A": 2.33, "Zr_to_that_A": 3.59, "over_the_lowest_form_eV": {"r²SCAN": 1.41}}], "lowest_form_over_the_lowest_state_of_Zr_here_eV": {"r²SCAN": 1.41, "PBEsol": 1.52, "RPBE": 1.33}, "main_hops": [{"hop": 1, "between_forms": ["A", "one that isn't listed"], "atoms_that_move_A": [["Ru", 2.58], ["Zr", 1.19]], "Zr_at_the_top": {"height_A": 1.09, "neighbours_A": {"Ru": [2.52, 2.63, 2.65, 2.76, 2.79, 2.79, 2.8, 2.8, 2.82, 2.83, 2.85]}, "next_atom_beyond_those_A": 3.33, "Voronoi_volume_A3": 15.3, "Bader_charge_e": 1.55}, "top_over_the_lowest_form_eV": {"r²SCAN": 2.18}}, {"hop": 2, "between_forms": ["A", "C"], "atoms_that_move_A": [["Ru", 2.63], ["Zr", 1.19]], "Zr_at_the_top": {"height_A": 1.04, "neighbours_A": {"Ru": [2.54, 2.63, 2.68, 2.71, 2.72, 2.76, 2.81, 2.81, 2.83, 2.86, 2.92]}, "next_atom_beyond_those_A": 3.39, "Voronoi_volume_A3": 15.4, "Bader_charge_e": 1.56}, "top_over_its_two_ends_eV": {"r²SCAN": [2.25, 0.84]}, "top_over_the_lowest_form_eV": {"r²SCAN": 2.25}}, {"hop": 3, "between_forms": ["B", "one that isn't listed"], "atoms_that_move_A": [["Ru", 2.65]], "Ru_at_the_top": {"height_A": 0.05, "neighbours_A": {"Ru": [2.46, 2.54, 2.56, 2.56, 2.65, 2.68, 2.93], "Zr": [2.79]}, "next_atom_beyond_those_A": 3.47, "Voronoi_volume_A3": 17.5, "Bader_charge_e": -0.09}, "top_over_the_lowest_form_eV": {"r²SCAN": 2.68}}, {"hop": 4, "between_forms": ["B", "C"], "atoms_that_move_A": [["Ru", 2.72]], "Ru_at_the_top": {"height_A": 0.59, "neighbours_A": {"Ru": [2.34, 2.44, 2.55, 2.72, 2.79, 2.98], "Zr": [2.91]}, "next_atom_beyond_those_A": 3.01, "Voronoi_volume_A3": 17.6, "Bader_charge_e": 0.01}, "top_over_its_two_ends_eV": {"r²SCAN": [1.64, 1.36]}, "top_over_the_lowest_form_eV": {"r²SCAN": 2.77}}], "lowest_route_along_[1-100]": {"hops_in_a_repeat": 17, "repeat_A": {"[1-100]": 4.68, "[11-2-3]": 5.05}, "highest_hop": 4, "migration_barrier_eV": {"r²SCAN": 2.77, "PBEsol": 2.91, "RPBE": 2.58}}, "lowest_route_along_[11-2-3]": {"hops_in_a_repeat": 10, "repeat_A": {"[1-100]": 0.0, "[11-2-3]": 5.05}, "highest_hop": 2, "migration_barrier_eV": {"r²SCAN": 2.25, "PBEsol": 2.32, "RPBE": 2.08}}}, {"defect": "Zr as an interstitial, or on a site beside an interstitial Ru atom", "not_calculated": "The learned potential put this defect's forms, and any routes that it found, over 1 eV above another's."}], "result": {"in the perfect crystal": {"carried_in_r²SCAN_by": "Zr in place of Ru, with one Ru vacancy", "activation_energy_eV": {"r²SCAN": 4.75, "PBEsol": 5.02, "RPBE": 4.43}}, "along [1-100]": {"carried_in_r²SCAN_by": "Zr in place of Ru, with one Ru vacancy", "activation_energy_eV": {"r²SCAN": 4.18, "PBEsol": 4.43, "RPBE": 3.9}}, "along [11-2-3]": {"carried_in_r²SCAN_by": "Zr in place of Ru, with one Ru vacancy", "activation_energy_eV": {"r²SCAN": 3.66, "PBEsol": 3.84, "RPBE": 3.41}}, "segregation_energy_eV_negative_if_bound": {"r²SCAN": -0.58, "PBEsol": -0.61, "RPBE": -0.55}, "easiest_top_over_the_lowest_state_in_the_perfect_crystal_eV": {"r²SCAN": 3.08, "PBEsol": 3.24, "RPBE": 2.86}, "easiest_direction_less_the_perfect_crystal_eV": {"r²SCAN": -1.09, "PBEsol": -1.18, "RPBE": -1.02}, "agreement": "The methods agree on the sign. In r²SCAN, PBEsol and RPBE the activation energy is lower along the boundary. They span 0.16 eV, or 14% of the largest.", "with_the_segregation_energy_counted": {"about": "That difference plus the segregation energy is the change in the activation energy of the flux of Zr, while it's dilute and in equilibrium with the perfect crystal. A strongly bound one soon fills its sites, and then gains less.", "easiest_direction_less_the_perfect_crystal_eV": {"r²SCAN": -1.67, "PBEsol": -1.78, "RPBE": -1.57}, "agreement": "The methods agree on the sign. In r²SCAN, PBEsol and RPBE that flux has a lower activation energy along the boundary. They span 0.21 eV, or 12% of the largest."}, "log10_rates": {"about": "The common logarithm of (kT/h) exp(−E/kT), per second, with that activation energy as E. The prefactor is assumed, and entropies and correlation are left out, so it may be off by a few powers of ten.", "at_100_C": {"easiest direction": {"r²SCAN": -36.5, "PBEsol": -39.0, "RPBE": -33.2, "spread": 5.8}, "perfect crystal": {"r²SCAN": -51.3, "PBEsol": -54.9, "RPBE": -46.9, "spread": 8.0}}, "at_400_C": {"easiest direction": {"r²SCAN": -14.3, "PBEsol": -15.6, "RPBE": -12.4, "spread": 3.2}, "perfect crystal": {"r²SCAN": -22.4, "PBEsol": -24.4, "RPBE": -20.0, "spread": 4.4}}}}, "structures": {"of": "Zr in place of Ru, with one Ru vacancy, at the boundary, relaxed in r²SCAN", "cell_A": [[9.3673, 5.0477, 0.0], [0.0, 10.0955, 0.0], [0.0, 0.0, 25.3809]], "boundary_at_z_A": 12.69, "symbols": "Ru Ru Ru Ru Ru Ru Ru Ru Ru Ru Ru Ru Ru Ru Ru Ru Ru Ru Ru Ru Ru Ru Ru Ru Ru Ru Ru Ru Ru Ru Ru Ru Ru Ru Ru Ru Ru Ru Ru Ru Ru Ru Ru Ru Ru Ru Ru Ru Ru Ru Ru Ru Ru Ru Ru Ru Ru Ru Ru Ru Ru Ru Ru Ru Ru Ru Ru Ru Ru Ru Ru Ru Ru Ru Ru Ru Ru Ru Ru Ru Ru Ru Ru Ru Ru Ru Ru Ru Ru Ru Ru Ru Ru Ru Ru Ru Ru Ru Ru Ru Ru Ru Ru Ru Ru Ru Ru Ru Ru Ru Ru Ru Ru Ru Ru Ru Ru Ru Ru Ru Ru Ru Ru Ru Ru Ru Ru Ru Ru Ru Ru Ru Ru Ru Ru Ru Ru Ru Ru Ru Ru Ru Ru Ru Ru Ru Ru Ru Ru Ru Ru Ru Ru Ru Ru Ru Ru Ru Ru Ru Ru Ru Ru Ru Ru Ru Ru Ru Ru Ru Ru Ru Ru Ru Zr", "lowest_form_A": [[0.76, 2.33, 0.0], [1.58, 4.86, 0.0], [3.11, 3.06, 1.25], [3.92, 0.54, 1.25], [3.11, 3.06, 24.13], [3.92, 0.54, 24.13], [0.76, 7.38, 0.0], [1.58, 9.9, 0.0], [3.11, 8.11, 1.25], [3.92, 5.59, 1.25], [3.11, 8.11, 24.13], [3.92, 5.59, 24.13], [5.45, 7.38, 0.0], [6.26, 9.9, 0.0], [7.79, 8.11, 1.25], [8.6, 5.59, 1.25], [7.79, 8.11, 24.13], [8.6, 5.59, 24.13], [5.45, 12.43, 0.0], [6.26, 14.95, 0.0], [7.79, 13.16, 1.25], [8.6, 10.64, 1.25], [7.79, 13.16, 24.13], [8.6, 10.64, 24.13], [1.58, 1.25, 2.33], [0.76, 3.77, 2.33], [3.91, 1.97, 3.51], [3.12, 4.5, 3.51], [1.56, 2.69, 4.63], [0.79, 0.17, 4.63], [3.9, 3.43, 5.79], [3.12, 0.91, 5.79], [0.78, 1.62, 6.91], [1.56, 4.14, 6.92], [3.12, 2.35, 8.09], [3.9, 4.87, 8.08], [0.8, 3.07, 9.25], [1.57, 0.56, 9.2], [3.9, 1.27, 10.38], [3.07, 3.78, 10.41], [0.73, 4.53, 11.42], [4.04, 2.71, 12.69], [3.19, 0.1, 12.69], [0.73, 4.53, 13.96], [3.07, 3.78, 14.98], [3.9, 1.27, 15.01], [0.8, 3.07, 16.14], [1.57, 0.56, 16.18], [3.12, 2.35, 17.29], [3.9, 4.87, 17.3], [0.78, 1.62, 18.47], [1.56, 4.14, 18.46], [3.9, 3.43, 19.59], [3.12, 0.91, 19.59], [1.56, 2.69, 20.75], [0.78, 0.17, 20.75], [3.91, 1.97, 21.87], [3.12, 4.5, 21.87], [0.76, 3.77, 23.05], [1.58, 1.25, 23.06], [1.58, 6.3, 2.33], [0.76, 8.82, 2.33], [3.9, 7.02, 3.51], [3.12, 9.54, 3.51], [1.56, 7.74, 4.63], [0.78, 5.22, 4.63], [3.9, 8.48, 5.78], [3.12, 5.94, 5.8], [0.79, 6.67, 6.92], [1.56, 9.2, 6.94], [3.13, 7.4, 8.07], [3.9, 9.93, 8.07], [0.78, 8.12, 9.19], [1.57, 5.58, 9.2], [3.91, 6.3, 10.36], [3.11, 8.83, 10.36], [1.58, 7.02, 11.44], [0.8, 9.54, 11.46], [3.94, 7.7, 12.69], [3.1, 5.2, 12.69], [1.58, 7.02, 13.94], [0.8, 9.54, 13.92], [3.11, 8.83, 15.02], [3.91, 6.3, 15.02], [0.78, 8.12, 16.2], [1.57, 5.58, 16.18], [3.12, 7.4, 17.31], [3.9, 9.93, 17.31], [0.79, 6.67, 18.47], [1.56, 9.2, 18.44], [3.9, 8.48, 19.6], [3.12, 5.94, 19.58], [1.56, 7.74, 20.76], [0.78, 5.22, 20.75], [3.91, 7.02, 21.87], [3.12, 9.54, 21.87], [0.76, 8.82, 23.05], [1.58, 6.3, 23.05], [6.26, 6.3, 2.33], [5.45, 8.82, 2.33], [8.59, 7.02, 3.51], [7.8, 9.54, 3.51], [6.24, 7.74, 4.63], [5.46, 5.22, 4.63], [8.59, 8.48, 5.79], [7.81, 5.95, 5.79], [5.47, 6.66, 6.91], [6.25, 9.19, 6.91], [7.81, 7.4, 8.07], [8.6, 9.92, 8.06], [5.45, 8.12, 9.18], [6.27, 5.6, 9.2], [8.62, 6.32, 10.38], [7.79, 8.85, 10.35], [6.24, 7.03, 11.42], [5.46, 9.55, 11.44], [8.4, 7.85, 12.69], [7.79, 5.26, 12.69], [6.24, 7.03, 13.96], [5.46, 9.55, 13.94], [7.79, 8.85, 15.04], [8.62, 6.33, 15.0], [5.45, 8.12, 16.2], [6.27, 5.6, 16.19], [7.81, 7.4, 17.31], [8.6, 9.92, 17.32], [5.47, 6.66, 18.47], [6.25, 9.19, 18.47], [8.59, 8.48, 19.59], [7.81, 5.95, 19.59], [6.24, 7.74, 20.76], [5.46, 5.22, 20.76], [8.59, 7.02, 21.88], [7.8, 9.54, 21.87], [5.44, 8.82, 23.05], [6.26, 6.3, 23.06], [6.26, 11.34, 2.33], [5.45, 13.87, 2.33], [8.59, 12.07, 3.51], [7.8, 14.59, 3.51], [6.25, 12.79, 4.63], [5.47, 10.26, 4.63], [8.59, 13.53, 5.79], [7.81, 11.0, 5.79], [5.46, 11.71, 6.91], [6.25, 14.23, 6.91], [7.8, 12.44, 8.07], [8.59, 14.98, 8.07], [5.46, 13.18, 9.19], [6.23, 10.65, 9.19], [8.61, 11.38, 10.36], [7.8, 13.9, 10.36], [6.28, 12.09, 11.43], [5.47, 14.61, 11.44], [8.6, 12.83, 12.69], [7.77, 10.34, 12.69], [6.28, 12.09, 13.95], [5.47, 14.61, 13.94], [7.8, 13.9, 15.02], [8.61, 11.38, 15.02], [5.46, 13.18, 16.19], [6.23, 10.65, 16.19], [7.8, 12.44, 17.31], [8.59, 14.98, 17.31], [5.46, 11.71, 18.47], [6.25, 14.23, 18.47], [8.59, 13.53, 19.59], [7.81, 11.0, 19.59], [6.25, 12.79, 20.75], [5.47, 10.26, 20.75], [8.59, 12.07, 21.87], [7.8, 14.59, 21.87], [5.45, 13.87, 23.06], [6.26, 11.34, 23.06], [1.47, 2.03, 12.7]], "top_of_the_easiest_route_A": [[0.76, 2.33, 0.0], [1.58, 4.86, 0.0], [3.11, 3.06, 1.25], [3.92, 0.54, 1.25], [3.11, 3.06, 24.13], [3.92, 0.54, 24.13], [0.76, 7.38, 0.0], [1.58, 9.9, 0.0], [3.11, 8.11, 1.25], [3.92, 5.59, 1.25], [3.11, 8.11, 24.13], [3.92, 5.59, 24.13], [5.45, 7.38, 0.0], [6.26, 9.9, 0.0], [7.79, 8.11, 1.25], [8.6, 5.59, 1.25], [7.79, 8.11, 24.13], [8.6, 5.59, 24.13], [5.45, 12.43, 0.0], [6.26, 14.95, 0.0], [7.79, 13.16, 1.25], [8.6, 10.64, 1.25], [7.79, 13.16, 24.13], [8.6, 10.64, 24.13], [1.58, 1.25, 2.33], [0.77, 3.78, 2.33], [3.92, 1.98, 3.5], [3.13, 4.5, 3.51], [1.57, 2.69, 4.62], [0.8, 0.18, 4.62], [3.92, 3.43, 5.79], [3.14, 0.91, 5.78], [0.8, 1.63, 6.92], [1.58, 4.16, 6.9], [3.14, 2.35, 8.09], [3.94, 4.89, 8.04], [0.8, 3.1, 9.18], [1.59, 0.54, 9.21], [3.98, 1.27, 10.33], [3.18, 3.86, 10.32], [0.72, 4.62, 11.42], [4.04, 2.7, 12.69], [3.25, 0.11, 12.64], [0.76, 4.5, 13.95], [3.07, 3.78, 14.99], [3.86, 1.26, 14.99], [0.78, 3.02, 16.12], [1.56, 0.54, 16.27], [3.11, 2.34, 17.31], [3.88, 4.85, 17.3], [0.76, 1.61, 18.49], [1.54, 4.13, 18.46], [3.89, 3.42, 19.59], [3.11, 0.9, 19.6], [1.55, 2.68, 20.76], [0.77, 0.16, 20.76], [3.9, 1.97, 21.88], [3.11, 4.49, 21.87], [0.76, 3.77, 23.06], [1.58, 1.25, 23.06], [1.58, 6.3, 2.32], [0.77, 8.82, 2.33], [3.91, 7.02, 3.5], [3.13, 9.55, 3.51], [1.57, 7.75, 4.63], [0.79, 5.22, 4.62], [3.92, 8.48, 5.78], [3.14, 5.96, 5.79], [0.8, 6.68, 6.92], [1.58, 9.19, 6.92], [3.16, 7.41, 8.06], [3.92, 9.93, 8.07], [0.8, 8.13, 9.2], [1.59, 5.6, 9.18], [3.95, 6.34, 10.37], [3.14, 8.85, 10.36], [1.62, 7.04, 11.43], [0.87, 9.51, 11.7], [3.95, 7.72, 12.69], [3.11, 5.2, 12.7], [1.5, 7.07, 13.89], [1.23, 11.09, 13.88], [3.08, 8.82, 15.01], [3.88, 6.29, 15.02], [0.76, 8.11, 16.2], [1.56, 5.57, 16.18], [3.1, 7.39, 17.31], [3.88, 9.92, 17.32], [0.76, 6.66, 18.44], [1.55, 9.17, 18.48], [3.89, 8.47, 19.6], [3.1, 5.94, 19.59], [1.55, 7.73, 20.76], [0.77, 5.21, 20.76], [3.9, 7.02, 21.87], [3.11, 9.54, 21.88], [0.76, 8.82, 23.06], [1.58, 6.3, 23.06], [6.27, 6.3, 2.32], [5.45, 8.82, 2.32], [8.6, 7.02, 3.5], [7.81, 9.55, 3.51], [6.26, 7.74, 4.62], [5.48, 5.22, 4.62], [8.61, 8.48, 5.79], [7.82, 5.96, 5.79], [5.49, 6.68, 6.9], [6.27, 9.19, 6.9], [7.84, 7.41, 8.07], [8.6, 9.94, 8.06], [5.49, 8.12, 9.19], [6.29, 5.61, 9.19], [8.62, 6.29, 10.39], [7.84, 8.83, 10.37], [6.29, 7.03, 11.45], [5.5, 9.55, 11.43], [8.54, 7.75, 12.76], [7.82, 5.23, 12.71], [6.24, 7.02, 13.96], [5.45, 9.54, 13.94], [7.78, 8.85, 15.05], [8.48, 6.34, 15.1], [5.41, 8.12, 16.19], [6.22, 5.59, 16.21], [7.78, 7.39, 17.35], [8.58, 9.91, 17.32], [5.44, 6.65, 18.48], [6.23, 9.18, 18.47], [8.58, 8.47, 19.6], [7.79, 5.95, 19.6], [6.23, 7.73, 20.76], [5.45, 5.21, 20.76], [8.59, 7.02, 21.88], [7.8, 9.54, 21.88], [5.44, 8.82, 23.06], [6.26, 6.3, 23.06], [6.27, 11.35, 2.32], [5.45, 13.87, 2.33], [8.6, 12.07, 3.5], [7.81, 14.6, 3.51], [6.26, 12.79, 4.62], [5.48, 10.27, 4.62], [8.6, 13.53, 5.78], [7.82, 11.01, 5.78], [5.48, 11.72, 6.91], [6.26, 14.24, 6.9], [7.83, 12.46, 8.06], [8.61, 14.98, 8.08], [5.5, 13.19, 9.18], [6.28, 10.65, 9.18], [8.61, 11.4, 10.33], [7.84, 13.9, 10.39], [6.29, 12.09, 11.43], [5.49, 14.62, 11.45], [8.59, 12.8, 12.72], [7.78, 10.28, 12.68], [6.28, 12.07, 13.95], [5.47, 14.61, 13.95], [7.79, 13.88, 15.04], [8.61, 11.35, 15.01], [5.46, 13.16, 16.18], [6.21, 10.63, 16.18], [7.78, 12.42, 17.32], [8.57, 14.94, 17.32], [5.44, 11.71, 18.47], [6.23, 14.23, 18.48], [8.57, 13.52, 19.6], [7.79, 10.99, 19.6], [6.23, 12.78, 20.76], [5.46, 10.26, 20.76], [8.59, 12.06, 21.88], [7.79, 14.59, 21.88], [5.44, 13.87, 23.06], [6.26, 11.34, 23.06], [1.6, 2.15, 11.65]]}, "run_times": ["search for forms and paths on the learned potential PET-MAD, 13 runs (95 to 176 atoms): 2 to 2,544 s each on 8 vCPUs (AMD EPYC, Intel Xeon).", "search for forms and paths on the learned potential PET-MAD, 2 runs (175 to 177 atoms): 1,251 to 6,716 s each on 16 vCPUs (AMD EPYC, Intel Xeon).", "force constants on the learned potential PET-MAD, from which DFT's optimiser starts, 9 runs (175 to 176 atoms): 41 to 190 s each on 8 vCPUs (AMD EPYC, Intel Xeon).", "r²SCAN relaxations of forms, paths and saddles in the DFT code, 10 runs (175 to 176 atoms): 14 to 109 s each on one H100.", "r²SCAN single point, with a search for lower electronic states, in the DFT code, 8 runs (175 to 176 atoms): 64 to 84 s each on one H100.", "PBEsol stresses of the perfect crystal, for its lattice, in the DFT code (2 atoms): 13 s on 16 vCPUs (AMD EPYC).", "PBEsol single point, with a search for lower electronic states, in the DFT code, 4 runs (175 to 176 atoms): 28 to 41 s each on one H100.", "RPBE stresses of the perfect crystal, for its lattice, in the DFT code (2 atoms): 13 s on 16 vCPUs (AMD EPYC).", "RPBE single point, with a search for lower electronic states, in the DFT code, 5 runs (175 to 176 atoms): 27 to 32 s each on one H100.", "r²SCAN single point, with a search for lower electronic states, in the DFT code (176 atoms): 61 s on one H200.", "PBEsol single point, with a search for lower electronic states, in the DFT code (176 atoms): 31 s on one H200.", "r²SCAN relaxations of forms, paths and saddles in the DFT code, 8 runs (95 to 96 atoms): 235 to 656 s each on 8 vCPUs (AMD EPYC 9755).", "r²SCAN single point, with a search for lower electronic states, in the DFT code, 8 runs (95 to 96 atoms): 676 to 1,275 s each on 8 vCPUs (AMD EPYC, AMD EPYC 9755, Intel Xeon 6975P-C).", "PBEsol single point, with a search for lower electronic states, in the DFT code, 4 runs (95 to 96 atoms): 238 to 504 s each on 8 vCPUs (AMD EPYC, AMD EPYC 9755).", "RPBE single point, with a search for lower electronic states, in the DFT code, 4 runs (95 to 96 atoms): 251 to 564 s each on 8 vCPUs (AMD EPYC, AMD EPYC 9755)."]}